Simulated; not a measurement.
{"property": "local vibrational modes of a defect", "host": "4H-SiC", "formula": "SiC", "defect": "As on a site of Si paired with Mg on a site of Si", "symbol": "As_Si–Mg_Si", "charge": "-1", "space_group_of_the_host": "P6_3mc", "series": ["Local modes of Mg on a site of Si paired with another defect, in 4H-SiC", "Local modes of As_Si–Mg_Si in 4H-SiC, by charge", "Local modes of As_Si–Mg_Si(-1) across hosts"], "method": "Every value is calculated by DFT, and not measured, in the plane-wave PAW program VASP 6.6.1, and is in the meta-GGA r²SCAN unless it's under another method's name. The cell has 96 sites, on the lattice of r²SCAN in our DFT code, with one mean-value k-point, a cutoff of 500 eV and the PAW files As_GW, C_GW_new, Mg and Si. Its charge has a uniform background, and its forces no correction for that. Each run began with a rough one in PBEsol, from neutral atoms, whose mismatch in charge can set off a BRMIX warning there. The form and spin that it starts from were the lowest at this charge in HSE06, in a search of many sites, shapes and spins in our DFT code, on an earlier build, in which this charge is stable for some Fermi levels. That leaves out states whose carrier spreads into the host's bands. Such a search misses a lower form in about 4% of cases. r²SCAN relaxed that start, and moved the light atom (Mg#1) by ±0.02 Å along three axes. The other force constants began as the perfect supercell's in r²SCAN, with guessed springs for new bonds. Those that a local mode needs were then calculated, by further moves along it, until at least 95% of it lay along calculated moves. That analysis is by our own code. To compare methods, the screened hybrid HSE06 and the GGAs PBEsol and RPBE were each set to relax the defect in that cell, and to move it there along the highest of those modes, up to three (only the highest of a degenerate set), allowing for a small change in their shape. All keep that one lattice. Each method's own would change its values. There is no dispersion term, spin–orbit coupling, temperature or zero-point expansion of the lattice.", "lab_check": "For modes of heavier atoms, r²SCAN passed a check against 45 measured lines in semiconductors, with none in an oxide. It found no mode for one. Its harmonic values of the rest were 2.0% off on average and 9% at worst, and its changes between defects in one host were 8% off, with the right sign in 269 of the 270 that were over 3%. HSE06 was about 2% off, and PBEsol and RPBE 3 to 4% too low. Over both H and heavier atoms, 45 isotope shifts were 4.6% off. Most of the measured lines were read in abstracts, reviews and tables, and no mode in a gap of the host's bands was among them.", "known_error": "In 95 defects in oxides, nitrides and other crystals with wide gaps, a cell of about twice this size changed local modes by 0.5% on average and 2.6% at most, but for one that relaxed otherwise. A 2×2×2 k-mesh changed those of about 120 defects by 0.2% on average and 3% at most. Harder PAW files at 950 eV changed 115 defects' modes by 0.5% on average and 7% at most. Moving every atom changed three defects' by at most 0.2%. A mode near a band's edge can count as local in one cell and not in another, and one can be missed if it's weakly localised, above all in a gap, or if it lies mostly on a displaced neighbour. Under 1,000 cm⁻¹ HSE06's values, which come from its forces, are now and then rough. ", "definitions": "A local mode here lies outside the perfect crystal's phonon bands (over 1% above their top, or in a gap and 2.5% clear of them), and has at least 30% of its kinetic energy on the light atoms and their neighbours. The defect's other atoms may have modes of their own, which are given apart, and only where they were calculated and lie over 2% above the bands. The point group is that of the atoms within about 3 Å of the defect, to 0.05 Å. Modes that it makes degenerate are given as one, at their mean, since the cell's shape and its k-points can split them, and can lower the point group too. Wavenumbers are harmonic unless they're called anharmonic, and are for each element's commonest isotope. Whether a mode shows in infrared absorption or Raman scattering isn't calculated. A light atom's force constants and own wavenumbers are with every other atom held, along its three principal axes, and aren't lines of a spectrum. Its quartiles are those of the wavenumbers among which its kinetic energy along that axis is shared once all atoms move. Inside the host's bands these are rough, since they rest mostly on the perfect crystal's force constants, and are no sharp lines. A small v is a vacancy.", "notes": ["In the search r²SCAN preferred a somewhat different structure, so in r²SCAN this one may be metastable."], "structure_in_r²SCAN": {"shape": "One Mg lies on a 4-fold site of Si, with 4 C at 2.06 to 2.09 Å. One As lies on a 4-fold site of Si, with 4 C at 1.85 to 1.94 Å. Those two atoms are 3.11 Å apart.", "point_group": "C1", "atoms_Å": {"Mg#1": "0.000 0.000 0.000", "C#2": "1.702 0.954 -0.676", "C#3": "-1.715 0.949 -0.671", "C#4": "-0.010 -0.035 2.086", "C#5": "0.018 -1.976 -0.681", "As#6": "-1.531 -2.712 0.006"}, "largest_force_left_eV/Å": 0.005}, "electrons_in_r²SCAN": {"net_spin_μB": 0, "least_gap_within_one_spin_at_the_k_point_eV": 2.68, "energies_of_other_net_spins_above_it_unrelaxed_eV": {"2 μB": 2.75}}, "top_of_the_host's_phonon_bands_in_r²SCAN": "956 cm⁻¹, from the force constants of a perfect cell of 160 sites. Those lack the long-range field of the longest longitudinal optical waves, which may lie higher, or in a gap. Without that field a gap among the optical bands can also close, and a mode in it then isn't listed.", "local_modes": [{"r²SCAN_wavenumber_cm⁻¹": 971, "degeneracy": 1, "lies": "2% above the host's phonon bands, but so near them that the longest longitudinal optical waves, which the cell lacks, may reach it", "motion": "It's mostly a motion of other atoms, with under a tenth of its kinetic energy on Mg#1.", "shares_of_its_kinetic_energy": {"C#2": 0.3, "C#3": 0.29}, "moves_for_a_longest_of_1": {"C#2": "0.59 -0.77 0.23", "C#3": "-0.62 -0.72 0.29", "C#4": "-0.01 -0.21 0.00", "C#5": "0.06 -0.03 0.11"}, "by_method_cm⁻¹": {"r²SCAN": 971, "HSE06": 977, "PBEsol": 954, "RPBE": 960}, "methods'_range_as_%_of_their_mean": 2.3}, {"r²SCAN_wavenumber_cm⁻¹": 711, "degeneracy": 1, "lies": "in the gap between the host's phonon bands, from 627 to 740 cm⁻¹", "motion": "It's mostly a motion of other atoms, with under a tenth of its kinetic energy on Mg#1.", "shares_of_its_kinetic_energy": {"C#2": 0.54, "Mg#1": 0.08, "C#3": 0.07}, "moves_for_a_longest_of_1": {"Mg#1": "-0.27 -0.08 0.04", "C#2": "0.80 0.46 -0.39", "C#3": "0.28 -0.16 0.15", "C#4": "0.01 0.01 0.08"}, "changes_of_bonds_with_those_moves": {"Mg#1–C#2": 1.27, "Mg#1–C#3": -0.52}, "isotopes_in_r²SCAN": [{"change": "²⁶Mg in place of ²⁴Mg at Mg#1", "wavenumber_cm⁻¹": 710, "shift_cm⁻¹": -1.5}, {"change": "¹³C in place of ¹²C at C#2", "wavenumber_cm⁻¹": 693, "shift_cm⁻¹": -17.8}], "by_method_cm⁻¹": {"r²SCAN": 711, "HSE06": 706, "PBEsol": 693, "RPBE": 701}, "methods'_range_as_%_of_their_mean": 2.5}, {"r²SCAN_wavenumber_cm⁻¹": 709, "degeneracy": 1, "lies": "in the gap between the host's phonon bands, from 627 to 740 cm⁻¹", "motion": "It's mostly a motion of other atoms, with under a tenth of its kinetic energy on Mg#1.", "shares_of_its_kinetic_energy": {"C#4": 0.36, "C#3": 0.17, "Mg#1": 0.02}, "moves_for_a_longest_of_1": {"Mg#1": "0.11 -0.05 -0.13", "C#2": "0.08 0.05 -0.03", "C#3": "-0.54 0.33 -0.27", "C#4": "0.02 0.03 1.00", "C#5": "-0.02 -0.10 -0.02"}, "changes_of_bonds_with_those_moves": {"Mg#1–C#3": 0.76, "Mg#1–C#4": 1.13}, "isotopes_in_r²SCAN": [{"change": "²⁶Mg in place of ²⁴Mg at Mg#1", "wavenumber_cm⁻¹": 708, "shift_cm⁻¹": -1.3}, {"change": "¹³C in place of ¹²C at C#4", "wavenumber_cm⁻¹": 692, "shift_cm⁻¹": -17.1}], "by_method_cm⁻¹": {"r²SCAN": 709, "HSE06": 709, "PBEsol": 692, "RPBE": 699}, "methods'_range_as_%_of_their_mean": 2.4}, {"r²SCAN_wavenumber_cm⁻¹": 705, "degeneracy": 1, "lies": "in the gap between the host's phonon bands, from 627 to 740 cm⁻¹", "motion": "It's mostly a motion of other atoms, with under a tenth of its kinetic energy on Mg#1.", "shares_of_its_kinetic_energy": {"C#3": 0.35, "C#4": 0.18, "Mg#1": 0.07, "C#2": 0.05}, "moves_for_a_longest_of_1": {"Mg#1": "0.11 -0.18 0.24", "C#2": "0.31 0.19 -0.15", "C#3": "-0.77 0.49 -0.40", "C#4": "-0.02 -0.02 -0.71", "C#5": "0.00 0.12 0.06"}, "changes_of_bonds_with_those_moves": {"Mg#1–C#2": 0.46, "Mg#1–C#3": 1.25, "Mg#1–C#4": -0.96, "Mg#1–C#5": -0.23}, "isotopes_in_r²SCAN": [{"change": "²⁶Mg in place of ²⁴Mg at Mg#1", "wavenumber_cm⁻¹": 703, "shift_cm⁻¹": -1.9}]}, {"r²SCAN_wavenumber_cm⁻¹": 680, "degeneracy": 1, "lies": "in the gap between the host's phonon bands, from 627 to 740 cm⁻¹", "motion": "It's mostly a motion of other atoms, with under a tenth of its kinetic energy on Mg#1.", "shares_of_its_kinetic_energy": {"C#5": 0.69, "Mg#1": 0.09}, "moves_for_a_longest_of_1": {"Mg#1": "-0.01 0.23 0.11", "C#4": "0.00 -0.02 -0.11", "C#5": "-0.07 -0.93 -0.35", "As#6": "0.04 0.04 -0.01"}, "changes_of_bonds_with_those_moves": {"Mg#1–C#4": -0.22, "Mg#1–C#5": 1.25}, "isotopes_in_r²SCAN": [{"change": "²⁶Mg in place of ²⁴Mg at Mg#1", "wavenumber_cm⁻¹": 678, "shift_cm⁻¹": -2.2}, {"change": "¹³C in place of ¹²C at C#5", "wavenumber_cm⁻¹": 661, "shift_cm⁻¹": -18.4}]}], "light_atoms_in_r²SCAN": [{"atom": "Mg#1", "neighbours_Å": {"C#2": 2.065, "C#3": 2.072, "C#4": 2.087, "C#5": 2.09}, "principal_axes": [{"axis": "-0.94 -0.32 0.12", "force_constant_eV/Å²": 15.6, "own_wavenumber_cm⁻¹": 420, "quartiles_cm⁻¹": [260, 350, 490]}, {"axis": "-0.33 0.92 -0.19", "force_constant_eV/Å²": 14.6, "own_wavenumber_cm⁻¹": 408, "quartiles_cm⁻¹": [270, 340, 470]}, {"axis": "0.05 0.21 0.98", "force_constant_eV/Å²": 13.5, "own_wavenumber_cm⁻¹": 391, "quartiles_cm⁻¹": [230, 300, 420]}]}], "bonds_by_method_Å": {"mean from Mg#1 to C#2, C#3, C#4 and C#5": {"r²SCAN": 2.078, "HSE06": 2.082, "PBEsol": 2.079, "RPBE": 2.078}}, "host_crystal": {"primitive_cell_Å": ["3.0779 0.0000 0.0000", "-1.5390 2.6655 0.0000", "0.0000 0.0000 10.0772"], "supercell_matrices": {"96 sites": [[4, 2, 0], [-2, 2, 0], [1, 2, 1]]}}, "run_times": ["r²SCAN relaxation, force constants and local modes, in VASP, in the small cell (96 atoms): 5,684 s on 16 vCPUs (Intel Xeon).", "HSE06 relaxation and displacements, in VASP, in the small cell (96 atoms): 1,657 s on 32 vCPUs (AMD EPYC).", "PBEsol relaxation and displacements, in VASP, in the small cell (96 atoms): 213 s on 16 vCPUs (AMD EPYC).", "RPBE relaxation and displacements, in VASP, in the small cell (96 atoms): 406 s on 16 vCPUs (AMD EPYC).", "r²SCAN single point at another spin, in VASP, in the small cell (96 atoms): 190 s on 16 vCPUs (AMD EPYC)."]}